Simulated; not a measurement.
{"series": "Local modes of N_O–v_O in cuprite Cu₂O, by charge", "what_changes": "the charge", "about": "These values are gathered from the members' own records, and the series may have further members that aren't given here. A pair of members is compared in the methods that have both. The methods disagree on it if two put it in opposite orders, each by more than any stated margin, and it's otherwise too close to tell if one is within that margin. Signs are counted likewise. A percentage is null where the mean size is within the margin. Agreement between methods doesn't show that they're right.", "quantities": [{"quantity": "the harmonic wavenumber of the highest local vibrational mode of the defect's light atoms and their neighbours, in cm⁻¹", "methods_and_checks": ["Plane-wave PAW DFT in VASP, by finite displacements, in cells of 64 to 224 sites. Each method relaxes the defect itself, on one fixed lattice. A mode counts as local only outside the host's phonon bands, so a defect with none may still vibrate faster than one whose mode lies in a gap between them. Another method's value is for the mode that is highest in r²SCAN, though it may not be that method's own highest. It's r²SCAN's value times their ratio, which may be from a smaller cell or fewer k-points. A small v is a vacancy. For modes of heavier atoms, r²SCAN passed a check against 45 measured lines in semiconductors, with none in an oxide. It found no mode for one. Its harmonic values of the rest were 2.0% off on average and 9% at worst, and its changes between defects in one host were 8% off, with the right sign in 269 of the 270 that were over 3%. HSE06 was about 2% off, and PBEsol and RPBE 3 to 4% too low."], "members": [{"member": "-1", "note": "In r²SCAN it lies 10% above the host's phonon bands. The light atom with the largest share is N (81%), which is nearest to Cu at 1.80 Å and Cu at 1.80 Å. Its form may be metastable in r²SCAN.", "r²SCAN": 713.0, "HSE06": 710.0, "PBEsol": 700.0, "RPBE": 727.0}, {"member": "0", "note": "In r²SCAN it lies 10% above the host's phonon bands. The light atom with the largest share is N (79%), which is nearest to Cu at 1.80 Å and Cu at 1.80 Å. A small gap between its levels may soften it.", "r²SCAN": 712.0, "HSE06": 720.0, "PBEsol": 695.0, "RPBE": 728.0}], "agreement": {"margin": 10.0, "all methods": {"on_each_member's_sign": {"agree": 2, "disagree": 0}, "on_each_pair's_order": {"agree": 0, "disagree": 0, "too_close_to_tell": 1}}, "HSE06 against r²SCAN": {"on_each_member's_sign": {"agree": 2, "disagree": 0}, "on_each_pair's_order": {"agree": 0, "disagree": 0, "too_close_to_tell": 1}, "mean_difference": 2.5, "mean_absolute_difference_as_percent_of_the_mean_size": 0.8, "mean_absolute_difference_in_changes_between_members_as_percent_of_their_mean_size": null}, "PBEsol against r²SCAN": {"on_each_member's_sign": {"agree": 2, "disagree": 0}, "on_each_pair's_order": {"agree": 0, "disagree": 0, "too_close_to_tell": 1}, "mean_difference": -15.0, "mean_absolute_difference_as_percent_of_the_mean_size": 2.1, "mean_absolute_difference_in_changes_between_members_as_percent_of_their_mean_size": null}, "RPBE against r²SCAN": {"on_each_member's_sign": {"agree": 2, "disagree": 0}, "on_each_pair's_order": {"agree": 0, "disagree": 0, "too_close_to_tell": 1}, "mean_difference": 15.0, "mean_absolute_difference_as_percent_of_the_mean_size": 2.1, "mean_absolute_difference_in_changes_between_members_as_percent_of_their_mean_size": null}}}]}